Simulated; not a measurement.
{"series": "Wet etching of In(OH)₂(H₂O)–PH₂ by water", "what_changes": "the number of explicit waters", "about": "These values are gathered from the members' own records, and the series may have further members that aren't given here. A pair of members is compared in the methods that have both. The methods disagree on it if two put it in opposite orders, each by more than any stated margin, and it's otherwise too close to tell if one is within that margin. Signs are counted likewise. A percentage is null where the mean size is within the margin. Agreement between methods doesn't show that they're right.", "quantities": [{"quantity": "the free-energy barrier at 25 °C, in kJ/mol, as the largest rise from the separate reactants, their complex or an intermediate", "methods_and_checks": ["Each cluster is a free molecule, whose name gives the bond that breaks after a dash, or as atoms 1 and 2 of its SMILES, and one step's rate isn't a film's etch rate. The functionals' values are def2-TZVPD single points by PySCF 2.15.1, in SMD water unless another continuum is named, on B3LYP-D4's structures, which a learned potential proposed, and with B3LYP-D4's vibrations. Any CCSD(T) is Psi4 1.11's DLPNO, with MP2's correction to the basis limit and ωB97M-V's solvation. The separate reactants are the cluster alone, and the etchant with its waters, each at 1 mol/L but for water, which is pure. Every method's barrier is along the path whose top is the lowest found by ωB97M-V, though it may start from a minimum beside that path, and every method's highest free energy is on that same path, which needn't be the lowest by the other methods. These calculations missed their check against measurements. ωB97M-V's barriers are 13 kJ/mol (17%) off on average for molecules in water, and order 49 of 53 clearly different pairs rightly, but its differences are about as far off as the measured ones are large. Against films' etch rates it's 27 kJ/mol (30%) off for Si, Ge and their compounds, and 44 (54%) too low for metals' oxides. It orders only 24 of 35 clear pairs of films rightly, and wrongly makes nitride faster than silica in dilute HF, and Ge slower than Si in H₂O₂.", "A metal starts with at most four neighbours here, fewer than it has in many solids, and so may react far more easily than its film. Its levels include its uptake of water, which is taken to be fast, so they aren't like for like with a nonmetal's. It can take up only the case's own few waters, which it shares with any second metal, so it may still have too few."], "members": [{"member": "no further water molecules", "note": "Hydrolysis.", "ωB97M-V": 109.8, "PBE0-D3(BJ)": 91.9, "r²SCAN-D4": 87.0, "LC-ωPBE-D3(BJ)": 94.0, "CCSD(T)": 113.5, "ωB97M-V in C-PCM": 106.4}, {"member": "1 further water molecule", "note": "Hydrolysis.", "ωB97M-V": 98.9, "PBE0-D3(BJ)": 81.6, "r²SCAN-D4": 79.2, "LC-ωPBE-D3(BJ)": 82.4, "CCSD(T)": 103.9, "ωB97M-V in C-PCM": 98.9}, {"member": "2 further water molecules", "note": "Hydrolysis.", "ωB97M-V": 95.0, "PBE0-D3(BJ)": 83.4, "r²SCAN-D4": 79.4, "LC-ωPBE-D3(BJ)": 78.4, "CCSD(T)": 100.7, "ωB97M-V in C-PCM": 98.3}, {"member": "3 further water molecules", "note": "Hydrolysis.", "ωB97M-V": 96.8, "PBE0-D3(BJ)": 78.0, "r²SCAN-D4": 80.9, "LC-ωPBE-D3(BJ)": 78.1, "CCSD(T)": 94.2, "ωB97M-V in C-PCM": 104.6}, {"member": "4 further water molecules", "note": "Hydrolysis.", "ωB97M-V": 99.7, "PBE0-D3(BJ)": 80.6, "r²SCAN-D4": 84.0, "LC-ωPBE-D3(BJ)": 80.5, "ωB97M-V in C-PCM": 109.1}, {"member": "6 further water molecules", "note": "Hydrolysis.", "ωB97M-V": 96.3, "PBE0-D3(BJ)": 79.3, "r²SCAN-D4": 84.1, "LC-ωPBE-D3(BJ)": 73.0, "ωB97M-V in C-PCM": 110.5}], "agreement": {"margin": 4.0, "all methods": {"on_each_member's_sign": {"agree": 6, "disagree": 0}, "on_each_pair's_order": {"agree": 2, "disagree": 6, "too_close_to_tell": 7}}, "PBE0-D3(BJ) against ωB97M-V": {"on_each_member's_sign": {"agree": 6, "disagree": 0}, "on_each_pair's_order": {"agree": 5, "disagree": 0, "too_close_to_tell": 10}, "mean_difference": -16.9, "mean_absolute_difference_as_percent_of_the_mean_size": 17.0, "mean_absolute_difference_in_changes_between_members_as_percent_of_their_mean_size": 50.4}, "r²SCAN-D4 against ωB97M-V": {"on_each_member's_sign": {"agree": 6, "disagree": 0}, "on_each_pair's_order": {"agree": 4, "disagree": 0, "too_close_to_tell": 11}, "mean_difference": -17.0, "mean_absolute_difference_as_percent_of_the_mean_size": 17.1, "mean_absolute_difference_in_changes_between_members_as_percent_of_their_mean_size": 75.9}, "LC-ωPBE-D3(BJ) against ωB97M-V": {"on_each_member's_sign": {"agree": 6, "disagree": 0}, "on_each_pair's_order": {"agree": 5, "disagree": 0, "too_close_to_tell": 10}, "mean_difference": -18.3, "mean_absolute_difference_as_percent_of_the_mean_size": 18.5, "mean_absolute_difference_in_changes_between_members_as_percent_of_their_mean_size": 55.3}, "ωB97M-V in C-PCM against ωB97M-V": {"on_each_member's_sign": {"agree": 6, "disagree": 0}, "on_each_pair's_order": {"agree": 3, "disagree": 1, "too_close_to_tell": 11}, "mean_difference": 5.22, "mean_absolute_difference_as_percent_of_the_mean_size": 6.4, "mean_absolute_difference_in_changes_between_members_as_percent_of_their_mean_size": 139.9}, "CCSD(T) against ωB97M-V": {"on_each_member's_sign": {"agree": 4, "disagree": 0}, "on_each_pair's_order": {"agree": 3, "disagree": 0, "too_close_to_tell": 3}, "mean_difference": 2.95, "mean_absolute_difference_as_percent_of_the_mean_size": 4.2, "mean_absolute_difference_in_changes_between_members_as_percent_of_their_mean_size": 56.3}}}, {"quantity": "the path's highest free energy above the separate reactants at 25 °C, in kJ/mol", "methods_and_checks": ["Each cluster is a free molecule, whose name gives the bond that breaks after a dash, or as atoms 1 and 2 of its SMILES, and one step's rate isn't a film's etch rate. The functionals' values are def2-TZVPD single points by PySCF 2.15.1, in SMD water unless another continuum is named, on B3LYP-D4's structures, which a learned potential proposed, and with B3LYP-D4's vibrations. Any CCSD(T) is Psi4 1.11's DLPNO, with MP2's correction to the basis limit and ωB97M-V's solvation. The separate reactants are the cluster alone, and the etchant with its waters, each at 1 mol/L but for water, which is pure. Every method's barrier is along the path whose top is the lowest found by ωB97M-V, though it may start from a minimum beside that path, and every method's highest free energy is on that same path, which needn't be the lowest by the other methods. These calculations missed their check against measurements. ωB97M-V's barriers are 13 kJ/mol (17%) off on average for molecules in water, and order 49 of 53 clearly different pairs rightly, but its differences are about as far off as the measured ones are large. Against films' etch rates it's 27 kJ/mol (30%) off for Si, Ge and their compounds, and 44 (54%) too low for metals' oxides. It orders only 24 of 35 clear pairs of films rightly, and wrongly makes nitride faster than silica in dilute HF, and Ge slower than Si in H₂O₂.", "A metal starts with at most four neighbours here, fewer than it has in many solids, and so may react far more easily than its film. Its levels include its uptake of water, which is taken to be fast, so they aren't like for like with a nonmetal's. It can take up only the case's own few waters, which it shares with any second metal, so it may still have too few."], "members": [{"member": "no further water molecules", "ωB97M-V": 109.8, "PBE0-D3(BJ)": 91.9, "r²SCAN-D4": 85.5, "LC-ωPBE-D3(BJ)": 94.0, "CCSD(T)": 113.5, "ωB97M-V in C-PCM": 104.9}, {"member": "1 further water molecule", "ωB97M-V": 98.9, "PBE0-D3(BJ)": 79.3, "r²SCAN-D4": 74.0, "LC-ωPBE-D3(BJ)": 82.4, "CCSD(T)": 103.9, "ωB97M-V in C-PCM": 93.5}, {"member": "2 further water molecules", "ωB97M-V": 95.0, "PBE0-D3(BJ)": 72.6, "r²SCAN-D4": 66.6, "LC-ωPBE-D3(BJ)": 78.0, "CCSD(T)": 100.7, "ωB97M-V in C-PCM": 84.5}, {"member": "3 further water molecules", "ωB97M-V": 88.5, "PBE0-D3(BJ)": 67.5, "r²SCAN-D4": 62.0, "LC-ωPBE-D3(BJ)": 71.3, "CCSD(T)": 93.3, "ωB97M-V in C-PCM": 81.1}, {"member": "4 further water molecules", "ωB97M-V": 90.0, "PBE0-D3(BJ)": 69.4, "r²SCAN-D4": 62.4, "LC-ωPBE-D3(BJ)": 73.6, "ωB97M-V in C-PCM": 85.4}, {"member": "6 further water molecules", "ωB97M-V": 77.3, "PBE0-D3(BJ)": 55.2, "r²SCAN-D4": 51.8, "LC-ωPBE-D3(BJ)": 55.3, "ωB97M-V in C-PCM": 74.6}], "agreement": {"margin": 4.0, "all methods": {"on_each_member's_sign": {"agree": 6, "disagree": 0}, "on_each_pair's_order": {"agree": 11, "disagree": 0, "too_close_to_tell": 4}}, "PBE0-D3(BJ) against ωB97M-V": {"on_each_member's_sign": {"agree": 6, "disagree": 0}, "on_each_pair's_order": {"agree": 12, "disagree": 0, "too_close_to_tell": 3}, "mean_difference": -20.6, "mean_absolute_difference_as_percent_of_the_mean_size": 22.1, "mean_absolute_difference_in_changes_between_members_as_percent_of_their_mean_size": 15.3}, "r²SCAN-D4 against ωB97M-V": {"on_each_member's_sign": {"agree": 6, "disagree": 0}, "on_each_pair's_order": {"agree": 13, "disagree": 0, "too_close_to_tell": 2}, "mean_difference": -26.2, "mean_absolute_difference_as_percent_of_the_mean_size": 28.1, "mean_absolute_difference_in_changes_between_members_as_percent_of_their_mean_size": 14.9}, "LC-ωPBE-D3(BJ) against ωB97M-V": {"on_each_member's_sign": {"agree": 6, "disagree": 0}, "on_each_pair's_order": {"agree": 13, "disagree": 0, "too_close_to_tell": 2}, "mean_difference": -17.5, "mean_absolute_difference_as_percent_of_the_mean_size": 18.7, "mean_absolute_difference_in_changes_between_members_as_percent_of_their_mean_size": 17.1}, "ωB97M-V in C-PCM against ωB97M-V": {"on_each_member's_sign": {"agree": 6, "disagree": 0}, "on_each_pair's_order": {"agree": 11, "disagree": 0, "too_close_to_tell": 4}, "mean_difference": -5.92, "mean_absolute_difference_as_percent_of_the_mean_size": 6.3, "mean_absolute_difference_in_changes_between_members_as_percent_of_their_mean_size": 24.1}, "CCSD(T) against ωB97M-V": {"on_each_member's_sign": {"agree": 4, "disagree": 0}, "on_each_pair's_order": {"agree": 5, "disagree": 0, "too_close_to_tell": 1}, "mean_difference": 4.8, "mean_absolute_difference_as_percent_of_the_mean_size": 4.9, "mean_absolute_difference_in_changes_between_members_as_percent_of_their_mean_size": 9.1}}}]}